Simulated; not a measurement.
{"series": "Selective deposition: ZrCp(NMe₂)₃ [(cyclopentadienyl)tris(dimethylamido)zirconium] on a layer of aniline on each surface", "what_changes": "the surface", "about": "These values are gathered from the members' own records, and the series may have further members that aren't given here. A pair of members is compared in the methods that have both. The methods disagree on it if two put it in opposite orders, each by more than any stated margin, and it's otherwise too close to tell if one is within that margin. Signs are counted likewise. A percentage is null where the mean size is within the margin. Agreement between methods doesn't show that they're right.", "quantities": [{"quantity": "the whole precursor's adsorption energy on the full layer, in eV", "methods_and_checks": ["Plane-wave PAW DFT on slabs in the DFT code. Learned potentials proposed the structures, r²SCAN+rVV10 converged them, and any other method is a single point on those. Energies have no zero-point terms. Each member has the fastest of its searched reactions, by transition-state theory at 250 °C and 10 Pa, so the sort can change along the series. A product can fall back until its by-product leaves, or until a further step uses it up, which is assumed to take a second. An H atom that splits off an arriving molecule on a metal is assumed not to return. The layer is one packing in a small periodic cell, on an ideal slab, and a missing molecule repeats in every cell. A real layer has a range of gaps, and boundaries and dirt, and can spread aside to make room. A co-reactant can also change it, as by hydrolysing a silane's remaining ligands. So these numbers don't say whether a real film grows. No barrier in a layer has been checked against a measurement. Forty cases on layers were searched again, from another seed and with twice the effort. In r²SCAN+rVV10, 76 bound states moved by 0.06 eV on average (5% of the binding), and three were lower by 0.2 to 0.9 eV. 126 reactions' tops moved by 0.15 eV (13% of their mean distance from the gas's level): 12 were lower by 0.2 to 1.3 eV, and 14 higher by 0.2 to 1.0. So the fastest rate at 250 °C moved over a hundredfold on 17 of 75 faces. Both searches share their potentials and their rules for sites, and can miss the same path. These are calculated steps on ideal slabs, and no forecast of whether or where a film grows, even where the methods agree. A rule that we built on such steps called 22 of 50 published cases of selective deposition rightly (44%), where always saying “no selectivity” gets 25."], "members": [{"member": "amorphous HfO₂ with 6.7 OH per nm²", "r²SCAN+rVV10": -0.74, "rev-vdW-DF2": -0.65, "optB88-vdW": -0.95, "HSE06-D3(BJ)": -0.8, "ωB97M-V": -0.86}, {"member": "bare TiN(100)", "r²SCAN+rVV10": -0.6, "rev-vdW-DF2": -0.52, "optB88-vdW": -0.79}, {"member": "bare W(110)", "r²SCAN+rVV10": -1.03, "rev-vdW-DF2": -0.89, "optB88-vdW": -1.19}], "agreement": {"margin": 0.1, "all methods": {"on_each_member's_sign": {"agree": 3, "disagree": 0}, "on_each_pair's_order": {"agree": 3, "disagree": 0}}, "rev-vdW-DF2 against r²SCAN+rVV10": {"on_each_member's_sign": {"agree": 3, "disagree": 0}, "on_each_pair's_order": {"agree": 3, "disagree": 0}, "mean_difference": 0.103, "mean_absolute_difference_as_percent_of_the_mean_size": 13.1, "mean_absolute_difference_in_changes_between_members_as_percent_of_their_mean_size": 14.0}, "optB88-vdW against r²SCAN+rVV10": {"on_each_member's_sign": {"agree": 3, "disagree": 0}, "on_each_pair's_order": {"agree": 3, "disagree": 0}, "mean_difference": -0.187, "mean_absolute_difference_as_percent_of_the_mean_size": 23.6, "mean_absolute_difference_in_changes_between_members_as_percent_of_their_mean_size": 11.6}}}, {"quantity": "the energy of the fastest reaction's top on the full layer, from the reactants, in eV", "methods_and_checks": ["Plane-wave PAW DFT on slabs in the DFT code. Learned potentials proposed the structures, r²SCAN+rVV10 converged them, and any other method is a single point on those. Energies have no zero-point terms. Each member has the fastest of its searched reactions, by transition-state theory at 250 °C and 10 Pa, so the sort can change along the series. A product can fall back until its by-product leaves, or until a further step uses it up, which is assumed to take a second. An H atom that splits off an arriving molecule on a metal is assumed not to return. The layer is one packing in a small periodic cell, on an ideal slab, and a missing molecule repeats in every cell. A real layer has a range of gaps, and boundaries and dirt, and can spread aside to make room. A co-reactant can also change it, as by hydrolysing a silane's remaining ligands. So these numbers don't say whether a real film grows. No barrier in a layer has been checked against a measurement. Forty cases on layers were searched again, from another seed and with twice the effort. In r²SCAN+rVV10, 76 bound states moved by 0.06 eV on average (5% of the binding), and three were lower by 0.2 to 0.9 eV. 126 reactions' tops moved by 0.15 eV (13% of their mean distance from the gas's level): 12 were lower by 0.2 to 1.3 eV, and 14 higher by 0.2 to 1.0. So the fastest rate at 250 °C moved over a hundredfold on 17 of 75 faces. Both searches share their potentials and their rules for sites, and can miss the same path. These are calculated steps on ideal slabs, and no forecast of whether or where a film grows, even where the methods agree. A rule that we built on such steps called 22 of 50 published cases of selective deposition rightly (44%), where always saying “no selectivity” gets 25."], "members": [{"member": "amorphous HfO₂ with 6.7 OH per nm²", "note": "O–H* + ZrCp(NMe₂)₃ → O–Zr(C₅H₅)(NMe₂)₂* + HNMe₂. Its top is a constrained structure, and no saddle. Somewhere on its path other bonds changed too, or an inhibitor was pushed up.", "r²SCAN+rVV10": 1.31, "rev-vdW-DF2": 1.36, "optB88-vdW": 0.91, "HSE06-D3(BJ)": 1.48, "ωB97M-V": 1.18}, {"member": "bare TiN(100)", "note": "ZrCp(NMe₂)₃ → Zr(C₅H₅)(NMe₂)₂* + NMe₂*. Its top is a constrained structure, and no saddle. Somewhere on its path inhibitors have moved across the face, with no barrier calculated for that.", "r²SCAN+rVV10": 4.17, "rev-vdW-DF2": 4.55, "optB88-vdW": 4.08}, {"member": "bare W(110)", "note": "ZrCp(NMe₂)₃ → C₁₁H₂₂N₃Zr* + H*, by C–H scission. Somewhere on its path inhibitors have moved across the face, with no barrier calculated for that.", "r²SCAN+rVV10": -0.02, "rev-vdW-DF2": 0.25, "optB88-vdW": 0.06}], "agreement": {"margin": 0.1, "all methods": {"on_each_member's_sign": {"agree": 2, "disagree": 0, "too_close_to_tell": 1}, "on_each_pair's_order": {"agree": 3, "disagree": 0}}, "rev-vdW-DF2 against r²SCAN+rVV10": {"on_each_member's_sign": {"agree": 2, "disagree": 0, "too_close_to_tell": 1}, "on_each_pair's_order": {"agree": 3, "disagree": 0}, "mean_difference": 0.233, "mean_absolute_difference_as_percent_of_the_mean_size": 12.7, "mean_absolute_difference_in_changes_between_members_as_percent_of_their_mean_size": 7.9}, "optB88-vdW against r²SCAN+rVV10": {"on_each_member's_sign": {"agree": 2, "disagree": 0, "too_close_to_tell": 1}, "on_each_pair's_order": {"agree": 3, "disagree": 0}, "mean_difference": -0.137, "mean_absolute_difference_as_percent_of_the_mean_size": 10.4, "mean_absolute_difference_in_changes_between_members_as_percent_of_their_mean_size": 11.5}}}, {"quantity": "the whole precursor's adsorption energy on the layer with one molecule missing, in eV", "methods_and_checks": ["Plane-wave PAW DFT on slabs in the DFT code. Learned potentials proposed the structures, r²SCAN+rVV10 converged them, and any other method is a single point on those. Energies have no zero-point terms. Each member has the fastest of its searched reactions, by transition-state theory at 250 °C and 10 Pa, so the sort can change along the series. A product can fall back until its by-product leaves, or until a further step uses it up, which is assumed to take a second. An H atom that splits off an arriving molecule on a metal is assumed not to return. The layer is one packing in a small periodic cell, on an ideal slab, and a missing molecule repeats in every cell. A real layer has a range of gaps, and boundaries and dirt, and can spread aside to make room. A co-reactant can also change it, as by hydrolysing a silane's remaining ligands. So these numbers don't say whether a real film grows. No barrier in a layer has been checked against a measurement. Forty cases on layers were searched again, from another seed and with twice the effort. In r²SCAN+rVV10, 76 bound states moved by 0.06 eV on average (5% of the binding), and three were lower by 0.2 to 0.9 eV. 126 reactions' tops moved by 0.15 eV (13% of their mean distance from the gas's level): 12 were lower by 0.2 to 1.3 eV, and 14 higher by 0.2 to 1.0. So the fastest rate at 250 °C moved over a hundredfold on 17 of 75 faces. Both searches share their potentials and their rules for sites, and can miss the same path. These are calculated steps on ideal slabs, and no forecast of whether or where a film grows, even where the methods agree. A rule that we built on such steps called 22 of 50 published cases of selective deposition rightly (44%), where always saying “no selectivity” gets 25."], "members": [{"member": "amorphous HfO₂ with 6.7 OH per nm²", "r²SCAN+rVV10": -0.82, "rev-vdW-DF2": -0.69, "optB88-vdW": -1.03, "HSE06-D3(BJ)": -0.87, "ωB97M-V": -0.93}, {"member": "bare TiN(100)", "r²SCAN+rVV10": -0.78, "rev-vdW-DF2": -0.71, "optB88-vdW": -1.04}, {"member": "bare W(110)", "r²SCAN+rVV10": -1.77, "rev-vdW-DF2": -1.45, "optB88-vdW": -1.43}], "agreement": {"margin": 0.1, "all methods": {"on_each_member's_sign": {"agree": 3, "disagree": 0}, "on_each_pair's_order": {"agree": 2, "disagree": 0, "too_close_to_tell": 1}}, "rev-vdW-DF2 against r²SCAN+rVV10": {"on_each_member's_sign": {"agree": 3, "disagree": 0}, "on_each_pair's_order": {"agree": 2, "disagree": 0, "too_close_to_tell": 1}, "mean_difference": 0.173, "mean_absolute_difference_as_percent_of_the_mean_size": 15.4, "mean_absolute_difference_in_changes_between_members_as_percent_of_their_mean_size": 25.3}, "optB88-vdW against r²SCAN+rVV10": {"on_each_member's_sign": {"agree": 3, "disagree": 0}, "on_each_pair's_order": {"agree": 2, "disagree": 0, "too_close_to_tell": 1}, "mean_difference": -0.0433, "mean_absolute_difference_as_percent_of_the_mean_size": 24.0, "mean_absolute_difference_in_changes_between_members_as_percent_of_their_mean_size": 60.6}}}, {"quantity": "the energy of the fastest reaction's top on the layer with one molecule missing, from the reactants, in eV", "methods_and_checks": ["Plane-wave PAW DFT on slabs in the DFT code. Learned potentials proposed the structures, r²SCAN+rVV10 converged them, and any other method is a single point on those. Energies have no zero-point terms. Each member has the fastest of its searched reactions, by transition-state theory at 250 °C and 10 Pa, so the sort can change along the series. A product can fall back until its by-product leaves, or until a further step uses it up, which is assumed to take a second. An H atom that splits off an arriving molecule on a metal is assumed not to return. The layer is one packing in a small periodic cell, on an ideal slab, and a missing molecule repeats in every cell. A real layer has a range of gaps, and boundaries and dirt, and can spread aside to make room. A co-reactant can also change it, as by hydrolysing a silane's remaining ligands. So these numbers don't say whether a real film grows. No barrier in a layer has been checked against a measurement. Forty cases on layers were searched again, from another seed and with twice the effort. In r²SCAN+rVV10, 76 bound states moved by 0.06 eV on average (5% of the binding), and three were lower by 0.2 to 0.9 eV. 126 reactions' tops moved by 0.15 eV (13% of their mean distance from the gas's level): 12 were lower by 0.2 to 1.3 eV, and 14 higher by 0.2 to 1.0. So the fastest rate at 250 °C moved over a hundredfold on 17 of 75 faces. Both searches share their potentials and their rules for sites, and can miss the same path. These are calculated steps on ideal slabs, and no forecast of whether or where a film grows, even where the methods agree. A rule that we built on such steps called 22 of 50 published cases of selective deposition rightly (44%), where always saying “no selectivity” gets 25."], "members": [{"member": "amorphous HfO₂ with 6.7 OH per nm²", "note": "O–H* + ZrCp(NMe₂)₃ → O–Zr(C₅H₅)(NMe₂)₂* + HNMe₂. Somewhere on its path other bonds changed too, or an inhibitor was pushed up.", "rev-vdW-DF2": 0.36, "optB88-vdW": -0.05, "HSE06-D3(BJ)": 0.45, "ωB97M-V": 0.5}, {"member": "bare TiN(100)", "note": "ZrCp(NMe₂)₃ → Zr(C₅H₅)(NMe₂)₂* + NMe₂*.", "r²SCAN+rVV10": 0.96, "rev-vdW-DF2": 1.29, "optB88-vdW": 0.84}, {"member": "bare W(110)", "note": "ZrCp(NMe₂)₃ → C₁₁H₂₂N₃Zr* + H*, by C–H scission.", "r²SCAN+rVV10": -0.96, "rev-vdW-DF2": -0.67, "optB88-vdW": -0.66}]}]}